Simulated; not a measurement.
{"formula": "Fr2SiSe4", "space_group": "C2/m", "property": "orbital make-up of the electronic states", "method": {"name": "r²SCAN+rVV10, with Löwdin's projections of the states", "program": "our DFT code", "known_error": "In our tests on 61 crystals, our DFT code and VASP agreed within 0.05 eV on a centre and 1 point on a share nine times in ten, but another choice of orbitals often changes a share by 10 to 60% of itself, and typically moves a centre by 0.1 eV, or by 0.3 for an early metal's d and 0.7 for a metal's p."}, "notes": ["Our DFT code projects the states on free atoms' orbitals, made orthogonal by Löwdin's method, and our own script averages over energy, so counts and shares are approximate.", "A shell's centre is the mean energy of the middle 80% of its filled states, over all its element's atoms, and its marks are the means around their 10% and 90% points. Its count includes its share of the bonds, so a formally empty shell has one too.", "Energies are from the valence-band top, and states are counted down to −17 eV. A shell may have gaps between its marks, so its centre is a mean and needn't be a level. Weight in a distant band can pull a mark far out, and the centre too.", "The shares of the highest filled and the lowest empty state are means over any states that are degenerate with them. Those within 0.3 eV can differ, since a flatter band nearby can outweigh that state.", "The rest of the states lies in shells that aren't named, such as most elements' outer s, or in no orbital, as between the atoms. Most metals' empty p shells aren't projected on, so their neighbours' counts and shares take in part of that weight.", "These states are calculated without spin–orbit coupling, which would split Se 4p.", "The remaining notes are on the crystal's structure and ground state.", "Nearly all the compounds of Fr from which the hull is built are copies of like elements' compounds, so a missing competing phase is likelier than usual.", "The gap in r²SCAN+rVV10 is typically 20 to 30% too narrow, by our tests."], "structure": {"cell": {"a": 15.345, "b": 7.663, "c": 10.169, "beta": 121.89}, "sites": [["Fr", "4i", 0.0866, 0, 0.3529], ["Fr", "4i", 0.3406, 0, 0.2223], ["Si", "4i", 0.3449, 0, 0.8037], ["Se", "4i", 0.1904, 0, 0.7736], ["Se", "4i", 0.3727, 0, 0.6122], ["Se", "8j", 0.0875, 0.2578, 0.0347]], "relaxed_in": "r²SCAN+rVV10", "starting_structure": "a guess, made by putting other elements into another crystal's structure, with its cell estimated from like compounds, by learned potentials and a fit to DFT's volumes"}, "values": {"filled_shells": {"Si 3p": {"electrons_per_atom": 2.3, "centre_eV": null, "lower_mark_eV": null, "upper_mark_eV": -2.1}, "Se 4p": {"electrons_per_atom": 4.6, "centre_eV": -1.81, "lower_mark_eV": -5.3, "upper_mark_eV": -0.3}}, "shares_within_0.3_eV_of_the_valence_band_top_percent": {"Se 4p": 96, "the rest": 4}, "shares_within_0.3_eV_of_the_conduction_band_bottom_percent": {"Se 4p": 80, "Si 3p": 2, "the rest": 18}, "shares_of_the_highest_filled_state_percent": {"Se 4p": 95, "Si 3p": 1, "the rest": 4}, "shares_of_the_lowest_empty_state_percent": {"Se 4p": 69, "Si 3p": 2, "the rest": 29}}, "ground_state": {"method": "r²SCAN+rVV10", "program": "our DFT code", "energy_above_hull_meV_per_atom": 0, "magnetic_order": "none"}, "notes_on_the_results": {"notes": ["Part of Si 3p lies far down, among the s bands, which pull its lower mark down to −12.4 eV, and can pull its centre too, which comes out at −5.62 eV, so neither is given as a value."]}, "run_times": {"this_property": ["Our DFT code, r²SCAN+rVV10 single point with density of states (14 atoms, 4×4×4 k-mesh, 9×9×9 k-mesh for the density of states): 2.5 min on 16 vCPUs (Intel Xeon)."]}}